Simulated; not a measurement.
{"property": "local vibrational modes of a defect", "host": "silicon", "formula": "Si", "defect": "an interstitial Na", "symbol": "Na_i", "charge": "+1", "space_group_of_the_host": "Fd-3m", "series": ["Local modes of an interstitial atom in silicon", "Local modes of Na_i in silicon, by charge", "Local modes of Na_i(+1) across hosts"], "method": "Every value is calculated by DFT, and not measured, in the plane-wave PAW program VASP 6.6.1, and is in the meta-GGA r²SCAN unless it's under another method's name. The cell has 216 sites, on the lattice of r²SCAN in our DFT code, with one mean-value k-point, a cutoff of 500 eV and the PAW files Na_pv and Si. Its charge has a uniform background, and its forces no correction for that. Each run began with a rough one in PBEsol, from neutral atoms, whose mismatch in charge can set off a BRMIX warning there. The form and spin that it starts from were the lowest at this charge in HSE06, in a search of many sites, shapes and spins in our DFT code, on an earlier build, in which this charge is stable for some Fermi levels. That leaves out states whose carrier spreads into the host's bands. Such a search misses a lower form in about 4% of cases. r²SCAN relaxed that start, and moved the light atom (Na#1) by ±0.02 Å along three axes. The other force constants began as the perfect supercell's in r²SCAN, with guessed springs for new bonds. Those that a local mode needs were then calculated, by further moves along it, until at least 95% of it lay along calculated moves. That analysis is by our own code. To compare methods, the GGAs PBEsol and RPBE were each set to relax the defect in that cell, and to move it there along the highest of those modes, up to three (only the highest of a degenerate set), allowing for a small change in their shape. All keep that one lattice. Each method's own would change its values. There is no dispersion term, spin–orbit coupling, temperature or zero-point expansion of the lattice.", "lab_check": "For modes of heavier atoms, r²SCAN passed a check against 45 measured lines in semiconductors, with none in an oxide. It found no mode for one. Its harmonic values of the rest were 2.0% off on average and 9% at worst, and its changes between defects in one host were 8% off, with the right sign in 269 of the 270 that were over 3%. HSE06 was about 2% off, and PBEsol and RPBE 3 to 4% too low. Over both H and heavier atoms, 45 isotope shifts were 4.6% off. Most of the measured lines were read in abstracts, reviews and tables, and no mode in a gap of the host's bands was among them.", "known_error": "In four defects in silicon, a 2×2×2 k-mesh changed the local modes in this cell by at most 1.3%. But it changed the two of H beside Pt by 6% and 25%, and H beside Ag didn't converge on it, so a defect with a deep level and a soft bond can be much further off. Harder PAW files at 950 eV changed 115 defects' modes by 0.5% on average and 7% at most. Moving every atom changed three defects' by at most 0.2%. A mode near a band's edge can count as local in one cell and not in another, and one can be missed if it's weakly localised, above all in a gap, or if it lies mostly on a displaced neighbour. Under 1,000 cm⁻¹ HSE06's values, which come from its forces, are now and then rough. ", "definitions": "A local mode here lies outside the perfect crystal's phonon bands (over 1% above their top, or in a gap and 2.5% clear of them), and has at least 30% of its kinetic energy on the light atoms and their neighbours. The defect's other atoms may have modes of their own, which are given apart, and only where they were calculated and lie over 2% above the bands. The point group is that of the atoms within about 3 Å of the defect, to 0.05 Å. Modes that it makes degenerate are given as one, at their mean, since the cell's shape and its k-points can split them, and can lower the point group too. Wavenumbers are harmonic unless they're called anharmonic, and are for each element's commonest isotope. Whether a mode shows in infrared absorption or Raman scattering isn't calculated. A light atom's force constants and own wavenumbers are with every other atom held, along its three principal axes, and aren't lines of a spectrum. Its quartiles are those of the wavenumbers among which its kinetic energy along that axis is shared once all atoms move. Inside the host's bands these are rough, since they rest mostly on the perfect crystal's force constants, and are no sharp lines. A small v is a vacancy.", "notes": ["In a cell of 64 sites with one k-point its structure, its electrons or its highest mode changed, so the methods aren't compared there, and HSE06 wasn't run.", "Its values may then still depend on the cell's size and the k-points."], "structure_in_r²SCAN": {"shape": "One Na lies between the sites, with 10 Si at 2.51 to 2.78 Å.", "point_group": "Td", "atoms_Å": {"Na#1": "0.000 0.000 0.000", "Si#2": "1.448 -1.445 -1.448", "Si#3": "1.448 1.448 1.445", "Si#4": "-1.445 1.447 -1.448", "Si#5": "-1.447 -1.448 1.447", "Si#6": "0.002 -2.777 0.001", "Si#7": "0.000 -0.001 2.777", "Si#8": "-2.777 0.001 0.001", "Si#9": "0.001 2.779 -0.002", "Si#10": "0.003 0.003 -2.780", "Si#11": "2.780 0.001 -0.002", "Si#12": "-2.784 2.789 -2.787", "Si#13": "-2.787 -2.787 2.789", "Si#14": "2.788 2.787 2.785", "Si#15": "2.789 -2.784 -2.787"}, "largest_force_left_eV/Å": 0.006}, "electrons_in_r²SCAN": {"net_spin_μB": 0, "least_gap_within_one_spin_at_the_k_point_eV": 1.1, "energies_of_other_net_spins_above_it_unrelaxed_eV": {"2 μB": 1.08}}, "top_of_the_host's_phonon_bands_in_r²SCAN": "519 cm⁻¹, from the force constants of a perfect cell of 216 sites.", "local_modes": [{"r²SCAN_wavenumber_cm⁻¹": 529, "degeneracy": 3, "split_in_this_cell_into_cm⁻¹": [530, 529, 527], "lies": "2% above the host's phonon bands", "motion": "It's mostly a motion of other atoms, with under a tenth of its kinetic energy on Na#1.", "shares_of_its_kinetic_energy": {"Si#4": 0.15, "Si#2": 0.13, "Si#5": 0.09, "Si#3": 0.08, "Si#12": 0.07, "Si#15": 0.06, "Na#1": 0.05, "Si#13": 0.04, "Si#14": 0.04}, "by_method_cm⁻¹": {"r²SCAN": 530, "PBEsol": 517, "RPBE": 525}, "methods'_range_as_%_of_their_mean": 2.5}], "light_atoms_in_r²SCAN": [{"atom": "Na#1", "neighbours_Å": {"Si#4": 2.506, "Si#3": 2.506, "Si#2": 2.506, "Si#5": 2.507, "Si#8": 2.777, "Si#7": 2.777, "Si#6": 2.777, "Si#9": 2.779, "Si#11": 2.78, "Si#10": 2.78}, "principal_axes": [{"axis": "0.75 -0.62 0.23", "force_constant_eV/Å²": 8.78, "own_wavenumber_cm⁻¹": 322, "quartiles_cm⁻¹": [270, 280, 350]}, {"axis": "0.21 0.56 0.80", "force_constant_eV/Å²": 8.77, "own_wavenumber_cm⁻¹": 322, "quartiles_cm⁻¹": [280, 280, 350]}, {"axis": "0.62 0.56 -0.55", "force_constant_eV/Å²": 8.73, "own_wavenumber_cm⁻¹": 321, "quartiles_cm⁻¹": [270, 280, 350]}]}], "bonds_by_method_Å": {"mean from Na#1 to Si#4, Si#3, Si#2 and Si#5": {"r²SCAN": 2.506, "PBEsol": 2.513, "RPBE": 2.515}}, "host_crystal": {"primitive_cell_Å": ["0.0000 2.7221 -2.7221", "-2.7221 -2.7221 0.0000", "0.0000 2.7221 2.7221"], "supercell_matrices": {"216 sites": [[-3, -6, -3], [-3, 0, 3], [-3, 0, -3]]}}, "run_times": ["r²SCAN relaxation, force constants and local modes, in VASP, in the main cell (217 atoms): 6,363 s on 32 vCPUs (AMD EPYC).", "r²SCAN relaxation and displacements, in VASP, in the small cell (65 atoms): 223 s on 16 vCPUs (AMD EPYC).", "PBEsol relaxation and displacements, in VASP, in the main cell (217 atoms): 751 s on 32 vCPUs (AMD EPYC).", "RPBE relaxation and displacements, in VASP, in the main cell (217 atoms): 634 s on 32 vCPUs (Intel Xeon).", "r²SCAN single point at another spin, in VASP, in the main cell (217 atoms): 298 s on 32 vCPUs (AMD EPYC)."]}